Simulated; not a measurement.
{"formula": "Y3SbO3", "space_group": "C2/m", "property": "band gap", "method": {"name": "HSE06, without phonons or spin–orbit coupling, but for the values that name the coupling", "program": "dft"}, "notes": ["HSE06's band edges were sought on its k-mesh, at points where the ground state's bands lie at or near their edges, and where its own levels pointed to a narrower gap. So a place that symmetry doesn't fix is usually taken from those bands, and is only rough.", "The change that spin–orbit coupling makes to the gap is from HSE06 made self-consistent with it.", "Coordinates of k are in the reciprocal axes of the conventional cell."], "structure": {"cell": {"a": 13.067, "b": 3.856, "c": 11.702, "beta": 118.43}, "sites": [["Y", "4i", 0.1204, 0, 0.4419], ["Y", "4i", 0.1285, 0, 0.9009], ["Y", "4i", 0.3431, 0, 0.793], ["Sb", "4i", 0.3813, 0, 0.3189], ["O", "4i", 0.0629, 0, 0.1924], ["O", "4i", 0.3108, 0, 0.5913], ["O", "4i", 0.3363, 0, 0.9851]], "relaxed_in": "r²SCAN", "starting_structure": "a guess, made by putting other elements into another crystal's structure, and relaxing or resizing it with learned potentials"}, "values": {"band_gap_eV": 0.95, "gap_type": "indirect", "valence_top_at": "zone-boundary point k = (0, 0, 0.5)", "conduction_bottom_at": "zone-boundary point k = (0.5, 0.5, −0.5)", "least_direct_gap_eV": 1.46, "least_direct_gap_at": "near k = (0.83, 0, −0.83)", "band_gap_with_spin_orbit_eV": 0.95, "least_direct_gap_with_spin_orbit_eV": 1.46}, "ground_state": {"method": "r²SCAN", "program": "dft", "energy_above_hull_meV_per_atom": 39, "band_gap_eV": 0.7, "band_gap_with_spin_orbit_eV": 0.7, "magnetic_order": "none"}, "notes_on_the_results": {"on_the_method": {"known_error": "In our tests on 27 semiconductors to which it gave under 1 eV, HSE06 missed the measured gap by 0.2 eV on average."}}, "run_times": {"this_property": ["HSE06 single point with band energies, 3 runs (14 atoms): from 16 s (24 k-points, bands at 2 k-points) to 43 s (81 k-points, bands at 1 k-point) on 16 vCPUs (AMD EPYC), summing to 1.7 min.", "HSE06+SOC single point with band energies (14 atoms, 24 k-points, bands at 2 k-points): 2.2 min on 16 vCPUs (AMD EPYC).", "Together these used 62 vCPU-minutes."]}}